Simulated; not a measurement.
{"material": "Fm-3m BaTe(100) on I-42d CuGaTe₂(110)", "family": "junctions of semiconductors and insulators", "design": {"substrate": "CuGaTe2", "film": "BaTe", "fit": 1}, "method": "One abrupt interface between two stoichiometric slabs in vacuum, at 0 K, with the film strained to the substrate. Indices are on the axes of each space group's standard setting. Each crystal was relaxed beforehand in r²SCAN+rVV10 in VASP. The learned potential PET-MAD ranked its faces and endings, and with D3 chose the arrangement, and but for magnetic metals and some other magnets set the film's thinning and inner displacements and each slab's far face, which DFT holds as they are. r²SCAN+rVV10 in our DFT code (PAW, 480 eV, dipole correction) relaxed up to 6 Å on each side of the interface, and the same atoms of each slab alone, for up to three pairs of endings. The values are those of the pair with the highest work of separation less the cost of its two cuts, which is the potential's less what the bare slabs gain in DFT. Band edges are those of the unstrained bulk crystals in HSE06, plus any spin–orbit shift from r²SCAN in VASP, lined up by the atoms' potentials in each slab's middle, and followed to the interface along any field there.", "check_against_measurements": {"summary": "The valence offsets were compared with published measurements on 103 pairs, whatever face was measured, and the conduction offsets on 40, many of them derived from measured gaps. They were 0.91 and 0.93 eV off (root mean square). Half of the valence offsets were within 0.38 eV, but 19 missed by over 1 eV, and the worst by 3.9 eV. Sorted afterwards, those with a face that is said to be made neutral by a partly filled plane, or with a warning of a field, did no better than predicting no change, and those with a gap of over 6 eV were about 1.2 eV off. The work and the dipole are unchecked. About a fifth of the library was added after this comparison: most of its magnets, ordered alloys and semimetals, every crystal of over 24 atoms, and those with Pr, Nd or a noble gas.", "properties": {"valence offset": {"bar": "missed, with a mean error in a change of 0.92 eV, against a bar of 0.35 and 1.76 for predicting no change", "least_change_taken_as_resolved": "0.95 eV"}, "conduction offset": {"bar": "missed, with a mean error in a change of 0.70 eV, against a bar of 0.35 and 1.42 for predicting no change", "least_change_taken_as_resolved": "0.95 eV"}}}, "known_limit": "Our DFT code often warns that a k-mesh, which is shifted off Γ, lacks the crystal's symmetry. For 107 bulk crystals with that warning, the HSE06 gaps were within 0.1 eV of VASP's. Its effect on the slabs is untested.", "warnings": ["Nothing tests how far the two crystals would react in time, or whether this interface could be grown. Other faces, endings or oxygen contents can give very different values."], "caution": "Some of these results are doubtful; see the notes after them.", "substrate": {"formula": "CuGaTe2", "space_group": "I-42d", "lattice_lengths_A": [6.003, 6.003, 11.971], "face": "(110)", "cells_in_the_ending": 1, "outer_planes_before_relaxing": "CuGaTe₂, CuGaTe₂ at 2.2 Å", "on_the_relaxed_bare_face": "each element's outermost atom lies at a depth of 0.0 Å for Te, 0.9 Å for Ga and 0.9 Å for Cu", "hse06_gap_eV": 1.2, "r2scan_rvv10_gap_without_spin_orbit_coupling_eV": 0.78, "spin_orbit_coupling_included": true, "bare_ionisation_energy_eV": 4.98, "bare_electron_affinity_eV": 3.78}, "film": {"formula": "BaTe", "space_group": "Fm-3m", "lattice_lengths_A": [7.02, 7.02, 7.02], "face": "(100)", "cells_in_the_ending": 1, "outer_planes_before_relaxing": "BaTe, BaTe at 3.5 Å", "on_the_relaxed_bare_face": "each element's outermost atom lies at a depth of 0.0 Å for Te and 0.1 Å for Ba", "note": "The lattice lengths are the unstrained crystal's, and the bare levels the strained film's.", "hse06_gap_eV": 2.04, "r2scan_rvv10_gap_without_spin_orbit_coupling_eV": 1.92, "spin_orbit_coupling_included": true, "bare_ionisation_energy_eV": 4.6, "bare_electron_affinity_eV": 2.56}, "fit": "6 cells of BaTe(100) on 3 of CuGaTe₂(110), with [001] along [1-11], in 152.4 Å² and 204 atoms; the film is strained by +4.5% and −1.4% in the plane and −0.1% along its normal", "values": {"valence_offset_eV": -0.77, "conduction_offset_eV": 0.07, "work_of_separation_J_per_m2": 0.34, "shortest_distance_across_A": 2.67, "interface_dipole_eV": -1.15, "alignment": "between types I and II, as the two conduction edges are nearly level"}, "standard_errors": {}, "definitions": {"valence_offset_eV": "The film's valence edge less the substrate's.", "conduction_offset_eV": "The film's conduction edge less the substrate's.", "work_of_separation_J_per_m2": "The energy to part the interface into two relaxed slabs, with the film still strained.", "shortest_distance_across_A": "The shortest distance between an atom of the substrate and one of the film.", "interface_dipole_eV": "How far joining raises the film's levels against the substrate's, from where a common vacuum level puts them."}, "search": ["the learned potential PET-MAD, with D3's dispersion, relaxed 32 placings, and has a work of separation of 0.34 J/m² for this one", "CuGaTe₂ ends, before relaxing and in one cell of its face, in CuGaTe₂, CuGaTe₂ at 2.2 Å", "BaTe ends, before relaxing and in one cell of its face, in BaTe, BaTe at 3.5 Å"], "other_endings": [], "bonding": "shortest distance across 2.67 Å (Te–Cu, the film's atom first); contacts within 1.17 times their covalent radii and 0.7 Å of both atoms' shortest: Te–Cu 0.7 per nm² at 2.67 Å, Te–Ga 1.3 per nm² at 2.77–2.82 Å, Ba–Te 3.9 per nm² at 3.38–4.11 Å, Ba–Cu 0.7 per nm² at 3.84 Å", "structure": {"cell_A": [[7.338, 0.0, 0.0], [0.057, 20.775, 0.0], [0.0, 0.0, 56.0]], "symbols": "Te Cu Ga Te Te Cu Ga Te Te Cu Ga Te Te Cu Ga Te Te Cu Ga Te Te Cu Ga Te Te Cu Ga Te Te Cu Ga Te Te Cu Ga Te Te Cu Ga Te Te Cu Ga Te Te Cu Ga Te Te Cu Ga Te Te Cu Ga Te Te Cu Ga Te Te Cu Ga Te Te Cu Ga Te Te Cu Ga Te Te Cu Ga Te Te Cu Ga Te Te Cu Ga Te Te Cu Ga Te Te Cu Ga Te Te Cu Ga Te Te Cu Ga Te Te Cu Ga Te Te Cu Ga Te Te Cu Ga Te Te Cu Ga Te Te Cu Ga Te Te Cu Ga Te Te Cu Ga Te Te Cu Ga Te Ba Te Ba Te Ba Te Ba Te Ba Te Ba Te Ba Te Ba Te Ba Te Ba Te Ba Te Ba Te Ba Te Ba Te Ba Te Ba Te Ba Te Ba Te Ba Te Ba Te Ba Te Ba Te Ba Te Ba Te Ba Te Ba Te Ba Te Ba Te Ba Te Ba Te Ba Te Ba Te Ba Te Ba Te Ba Te Ba Te", "substrate_atoms": 132, "positions_from_the_learned_potential_A": [[7.25, 2.7, 7.22], [2.1, 3.82, 7.91], [6.86, 0.21, 7.88], [2.34, 6.11, 6.94], [3.66, 2.52, 9.38], [1.43, 6.84, 9.23], [6.1, 3.53, 9.42], [6.24, 6.15, 9.48], [2.49, 6.08, 11.47], [7.34, 0.01, 11.53], [2.46, 3.44, 11.53], [7.3, 2.58, 11.58], [6.1, 6.02, 13.61], [6.12, 3.46, 13.65], [3.73, 20.78, 13.65], [3.7, 2.64, 13.7], [0.04, 2.64, 15.73], [2.46, 3.46, 15.78], [0.0, 0.0, 15.78], [2.43, 6.02, 15.83], [3.65, 2.56, 17.85], [3.73, 20.78, 17.9], [6.12, 3.46, 17.9], [6.16, 6.1, 17.95], [2.49, 6.1, 19.97], [0.0, 0.0, 20.02], [2.46, 3.46, 20.02], [7.32, 2.56, 20.07], [6.1, 6.02, 22.1], [6.12, 3.46, 22.14], [3.73, 20.78, 22.14], [3.7, 2.64, 22.19], [0.08, 2.63, 24.16], [2.46, 3.53, 24.29], [0.1, 20.77, 24.26], [2.44, 6.09, 24.35], [3.83, 2.36, 26.1], [1.33, 6.93, 26.53], [6.16, 3.48, 26.31], [6.2, 6.11, 26.4], [2.35, 5.9, 28.7], [6.99, 0.15, 27.88], [2.14, 3.75, 27.4], [0.07, 2.57, 28.42], [4.82, 9.63, 7.22], [7.01, 10.75, 7.91], [4.43, 7.13, 7.88], [7.25, 13.03, 6.94], [1.24, 9.44, 9.38], [6.34, 13.76, 9.23], [3.67, 10.45, 9.42], [3.81, 13.07, 9.48], [0.06, 13.01, 11.47], [4.91, 6.94, 11.53], [0.03, 10.37, 11.53], [4.88, 9.5, 11.58], [3.68, 12.94, 13.61], [3.7, 10.39, 13.65], [1.24, 6.92, 13.65], [1.28, 9.56, 13.7], [4.95, 9.56, 15.73], [0.03, 10.39, 15.78], [4.91, 6.92, 15.78], [7.35, 12.94, 15.83], [1.22, 9.48, 17.85], [1.24, 6.92, 17.9], [3.7, 10.39, 17.9], [3.73, 13.02, 17.95], [0.06, 13.02, 19.97], [4.91, 6.92, 20.02], [0.03, 10.39, 20.02], [4.89, 9.48, 20.07], [3.68, 12.94, 22.1], [3.7, 10.39, 22.14], [1.24, 6.92, 22.14], [1.28, 9.56, 22.19], [4.89, 9.6, 24.25], [0.03, 10.34, 24.35], [4.92, 6.97, 24.25], [7.32, 12.92, 24.3], [1.03, 9.49, 26.59], [6.06, 13.85, 26.31], [3.49, 10.42, 26.38], [3.64, 13.05, 26.6], [7.28, 13.16, 28.41], [4.4, 7.03, 27.89], [6.96, 10.64, 28.72], [4.6, 9.47, 28.56], [2.4, 16.55, 7.22], [4.59, 17.67, 7.91], [2.0, 14.06, 7.88], [4.82, 19.96, 6.94], [6.15, 16.37, 9.38], [3.91, 20.69, 9.23], [1.24, 17.38, 9.42], [1.38, 20.0, 9.48], [4.97, 19.93, 11.47], [2.48, 13.86, 11.53], [4.94, 17.29, 11.53], [2.45, 16.43, 11.58], [1.25, 19.87, 13.61], [1.27, 17.31, 13.65], [6.15, 13.85, 13.65], [6.19, 16.49, 13.7], [2.52, 16.49, 15.73], [4.94, 17.31, 15.78], [2.48, 13.85, 15.78], [4.92, 19.87, 15.83], [6.13, 16.41, 17.85], [6.15, 13.85, 17.9], [1.27, 17.31, 17.9], [1.31, 19.95, 17.95], [4.97, 19.95, 19.97], [2.48, 13.85, 20.02], [4.94, 17.31, 20.02], [2.46, 16.41, 20.07], [1.25, 19.87, 22.1], [1.27, 17.31, 22.14], [6.15, 13.85, 22.14], [6.19, 16.49, 22.19], [2.58, 16.45, 24.17], [5.01, 17.23, 24.35], [2.48, 13.81, 24.33], [4.99, 19.79, 24.24], [6.23, 16.42, 26.46], [3.84, 20.61, 26.31], [1.37, 17.28, 26.33], [1.4, 19.91, 26.36], [4.82, 20.08, 28.56], [2.37, 13.9, 28.89], [5.13, 17.53, 28.63], [2.66, 16.45, 28.45], [6.2, 3.66, 48.98], [2.54, 3.66, 49.06], [2.54, 3.66, 45.59], [6.2, 3.66, 45.57], [6.2, 3.66, 42.08], [2.53, 3.66, 42.08], [2.53, 3.66, 38.57], [6.2, 3.66, 38.57], [6.12, 3.66, 35.12], [2.44, 3.67, 35.12], [2.36, 3.74, 31.62], [5.93, 3.7, 31.76], [6.22, 10.58, 48.98], [2.56, 10.59, 49.06], [2.56, 10.58, 45.59], [6.22, 10.59, 45.57], [6.22, 10.58, 42.08], [2.55, 10.58, 42.08], [2.55, 10.58, 38.57], [6.22, 10.58, 38.57], [6.37, 10.55, 35.09], [2.71, 10.62, 35.08], [2.94, 10.55, 31.58], [6.81, 10.46, 31.5], [2.54, 7.12, 48.98], [6.21, 7.12, 49.06], [6.22, 7.12, 45.59], [2.54, 7.12, 45.57], [2.54, 7.12, 42.08], [6.21, 7.12, 42.08], [6.21, 7.12, 38.57], [2.54, 7.12, 38.57], [2.56, 7.12, 35.16], [6.23, 7.15, 35.07], [6.21, 7.02, 31.54], [2.61, 7.24, 31.86], [6.24, 17.51, 48.98], [2.57, 17.51, 49.06], [2.57, 17.51, 45.59], [6.23, 17.51, 45.57], [6.24, 17.51, 42.08], [2.57, 17.51, 42.08], [2.57, 17.51, 38.57], [6.24, 17.51, 38.57], [6.17, 17.5, 35.07], [2.51, 17.49, 35.06], [2.44, 17.66, 31.61], [6.11, 17.37, 31.19], [2.56, 14.05, 48.98], [6.23, 14.05, 49.06], [6.23, 14.05, 45.59], [2.56, 14.05, 45.57], [2.56, 14.04, 42.08], [6.23, 14.04, 42.08], [6.23, 14.04, 38.57], [2.56, 14.04, 38.57], [2.64, 14.03, 35.02], [6.31, 14.04, 35.05], [6.4, 13.95, 31.57], [2.84, 13.99, 31.51], [2.53, 0.2, 48.98], [6.2, 0.2, 49.06], [6.2, 0.2, 45.59], [2.52, 0.2, 45.57], [2.52, 0.19, 42.08], [6.19, 0.19, 42.08], [6.19, 0.19, 38.57], [2.52, 0.19, 38.57], [2.42, 0.23, 35.07], [6.09, 0.14, 35.08], [6.06, 0.32, 31.58], [2.25, 0.28, 31.68]], "relaxed_positions_A": [[7.25, 2.7, 7.22], [2.1, 3.82, 7.91], [6.86, 0.21, 7.88], [2.34, 6.11, 6.94], [3.66, 2.52, 9.38], [1.43, 6.84, 9.23], [6.1, 3.53, 9.42], [6.24, 6.15, 9.48], [2.49, 6.08, 11.47], [7.34, 0.01, 11.53], [2.46, 3.44, 11.53], [7.3, 2.58, 11.58], [6.1, 6.02, 13.61], [6.12, 3.46, 13.65], [3.73, 20.78, 13.65], [3.7, 2.64, 13.7], [0.04, 2.64, 15.73], [2.46, 3.46, 15.78], [0.0, 0.0, 15.78], [2.43, 6.02, 15.83], [3.65, 2.56, 17.85], [3.73, 20.78, 17.9], [6.12, 3.46, 17.9], [6.16, 6.1, 17.95], [2.49, 6.1, 19.97], [0.0, 0.0, 20.02], [2.46, 3.46, 20.02], [7.32, 2.56, 20.07], [6.1, 6.02, 22.1], [6.12, 3.46, 22.14], [3.73, 20.78, 22.14], [3.7, 2.64, 22.19], [0.08, 2.64, 24.16], [2.47, 3.51, 24.3], [0.1, 20.77, 24.26], [2.43, 6.07, 24.34], [3.82, 2.36, 26.13], [1.3, 6.94, 26.49], [6.15, 3.49, 26.3], [6.18, 6.11, 26.39], [2.33, 5.95, 28.66], [6.99, 0.16, 27.88], [2.14, 3.79, 27.37], [0.08, 2.57, 28.4], [4.82, 9.63, 7.22], [7.01, 10.75, 7.91], [4.43, 7.13, 7.88], [7.25, 13.03, 6.94], [1.24, 9.44, 9.38], [6.34, 13.76, 9.23], [3.67, 10.45, 9.42], [3.81, 13.07, 9.48], [0.06, 13.01, 11.47], [4.91, 6.94, 11.53], [0.03, 10.37, 11.53], [4.88, 9.5, 11.58], [3.68, 12.94, 13.61], [3.7, 10.39, 13.65], [1.24, 6.92, 13.65], [1.28, 9.56, 13.7], [4.95, 9.56, 15.73], [0.03, 10.39, 15.78], [4.91, 6.92, 15.78], [7.35, 12.94, 15.83], [1.22, 9.48, 17.85], [1.24, 6.92, 17.9], [3.7, 10.39, 17.9], [3.73, 13.02, 17.95], [0.06, 13.02, 19.97], [4.91, 6.92, 20.02], [0.03, 10.39, 20.02], [4.89, 9.48, 20.07], [3.68, 12.94, 22.1], [3.7, 10.39, 22.14], [1.24, 6.92, 22.14], [1.28, 9.56, 22.19], [4.88, 9.6, 24.25], [0.02, 10.34, 24.35], [4.91, 6.97, 24.24], [7.32, 12.92, 24.3], [1.03, 9.49, 26.58], [6.06, 13.85, 26.3], [3.5, 10.42, 26.36], [3.65, 13.04, 26.6], [7.28, 13.17, 28.41], [4.42, 7.03, 27.89], [6.97, 10.66, 28.73], [4.61, 9.46, 28.55], [2.4, 16.55, 7.22], [4.59, 17.67, 7.91], [2.0, 14.06, 7.88], [4.82, 19.96, 6.94], [6.15, 16.37, 9.38], [3.91, 20.69, 9.23], [1.24, 17.38, 9.42], [1.38, 20.0, 9.48], [4.97, 19.93, 11.47], [2.48, 13.86, 11.53], [4.94, 17.29, 11.53], [2.45, 16.43, 11.58], [1.25, 19.87, 13.61], [1.27, 17.31, 13.65], [6.15, 13.85, 13.65], [6.19, 16.49, 13.7], [2.52, 16.49, 15.73], [4.94, 17.31, 15.78], [2.48, 13.85, 15.78], [4.92, 19.87, 15.83], [6.13, 16.41, 17.85], [6.15, 13.85, 17.9], [1.27, 17.31, 17.9], [1.31, 19.95, 17.95], [4.97, 19.95, 19.97], [2.48, 13.85, 20.02], [4.94, 17.31, 20.02], [2.46, 16.41, 20.07], [1.25, 19.87, 22.1], [1.27, 17.31, 22.14], [6.15, 13.85, 22.14], [6.19, 16.49, 22.19], [2.57, 16.44, 24.17], [5.0, 17.24, 24.34], [2.49, 13.8, 24.33], [4.99, 19.8, 24.23], [6.21, 16.41, 26.44], [3.82, 20.59, 26.31], [1.36, 17.27, 26.33], [1.39, 19.9, 26.37], [4.82, 20.06, 28.55], [2.37, 13.88, 28.9], [5.14, 17.51, 28.61], [2.66, 16.42, 28.43], [6.21, 3.66, 48.99], [2.55, 3.66, 49.08], [2.55, 3.66, 45.61], [6.21, 3.66, 45.58], [6.21, 3.66, 42.09], [2.54, 3.66, 42.09], [2.54, 3.66, 38.59], [6.21, 3.66, 38.59], [6.13, 3.66, 35.13], [2.45, 3.67, 35.12], [2.35, 3.74, 31.62], [5.92, 3.71, 31.77], [6.23, 10.58, 48.99], [2.57, 10.58, 49.08], [2.57, 10.58, 45.61], [6.23, 10.59, 45.58], [6.23, 10.58, 42.09], [2.56, 10.58, 42.09], [2.56, 10.58, 38.59], [6.23, 10.58, 38.59], [6.38, 10.56, 35.1], [2.72, 10.61, 35.08], [2.92, 10.57, 31.55], [6.78, 10.48, 31.54], [2.56, 7.12, 48.99], [6.23, 7.12, 49.08], [6.23, 7.12, 45.61], [2.55, 7.12, 45.58], [2.55, 7.12, 42.09], [6.22, 7.12, 42.09], [6.22, 7.12, 38.59], [2.55, 7.12, 38.59], [2.58, 7.12, 35.16], [6.25, 7.14, 35.08], [6.23, 7.03, 31.55], [2.62, 7.23, 31.86], [6.25, 17.51, 48.99], [2.58, 17.51, 49.08], [2.59, 17.51, 45.61], [6.25, 17.51, 45.58], [6.25, 17.51, 42.09], [2.58, 17.51, 42.09], [2.58, 17.51, 38.59], [6.25, 17.51, 38.59], [6.18, 17.5, 35.07], [2.52, 17.49, 35.06], [2.47, 17.67, 31.58], [6.12, 17.4, 31.2], [2.57, 14.04, 48.99], [6.24, 14.05, 49.08], [6.24, 14.05, 45.61], [2.57, 14.05, 45.58], [2.57, 14.04, 42.09], [6.24, 14.04, 42.09], [6.24, 14.04, 38.59], [2.57, 14.04, 38.59], [2.64, 14.03, 35.04], [6.32, 14.04, 35.06], [6.41, 13.98, 31.58], [2.83, 14.0, 31.52], [2.54, 0.19, 48.99], [6.21, 0.2, 49.08], [6.21, 0.2, 45.61], [2.53, 0.2, 45.58], [2.53, 0.19, 42.09], [6.2, 0.19, 42.09], [6.2, 0.19, 38.59], [2.53, 0.19, 38.59], [2.43, 0.23, 35.09], [6.09, 0.14, 35.09], [6.03, 0.32, 31.59], [2.23, 0.29, 31.7]], "largest_force_eV_per_A": 0.019}, "notes_on_the_results": {"warnings": ["The joined cell has rearranged, moving an atom of Ga in CuGaTe₂ by 1.2 Å, and another search could end elsewhere."]}, "run_times": ["structure search with the learned potential PET-MAD and D3 (204 atoms): 284 s on 16 vCPUs (AMD EPYC).", "r²SCAN+rVV10 potentials and edges of a bulk crystal in our DFT code, 2 runs (2 to 8 atoms): 8 to 9 s each on 16 vCPUs (AMD EPYC).", "HSE06 band edges of a bulk crystal in our DFT code, 2 runs (2 to 8 atoms): 9 to 24 s each on 16 vCPUs (AMD EPYC, Intel Xeon).", "r²SCAN+rVV10 relaxation of a slab in our DFT code, 3 runs (72 to 204 atoms): 45 to 975 s each on 16 vCPUs (AMD EPYC).", "r²SCAN+rVV10 single point of a slab in our DFT code (204 atoms): 803 s on 60 vCPUs (Intel Xeon).", "r²SCAN+rVV10 single point of a slab in our DFT code, 2 runs (72 to 132 atoms): 69 to 299 s each on 16 vCPUs (AMD EPYC)."]}